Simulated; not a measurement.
{"series": "Rh clusters on bare RuO₂(110)", "what_changes": "the number of atoms", "about": "These values are gathered from the members' own records, and the series may have further members that aren't given here. A pair of members is compared in the methods that have both. The methods disagree on it if two put it in opposite orders, each by more than any stated margin, and it's otherwise too close to tell if one is within that margin. Signs are counted likewise. A percentage is null where the mean size is within the margin. Agreement between methods doesn't show that they're right.", "quantities": [{"quantity": "heaped less flat, for the whole cluster (positive if flat is lower), in eV", "methods_and_checks": ["Slab DFT in our DFT code, on the lowest flat and heaped clusters that a search with learned potentials and DFT found. Each semilocal method relaxed those, and any hybrid's or VASP's values are single points. A positive binding is a gain. One that breaks or much stretches a bond of the slab counts as reacted, and is used only where no other was found, or where most clusters react. A cluster is heaped if an atom sits on top of others, or stands over 1.2 Å above one and clearly further from the slab, so an upright one counts. Any other is called flat, and can be tilted, puckered or even three-dimensional. Either may be a saddle. This method missed our own marks against measurements. In r²SCAN+rVV10, dimers' binding on metals had a median error of 47% (0.09 eV; always guessing the measured median gives 34%), too strong in 6 of 14, with the right sign in 10 of 11 changes over 0.1 eV. Lone atoms' binding, nearly all on metals, had a median error of 26% (0.53 eV; always guessing the measured median gives 15%), too strong in 21 of 26, with the right sign in 48 of 62 changes over 0.1 eV. Whether the flat cluster of six is the lower gave the observed wetting in 50 of 59 pairs, and wrongly said 'wets' in 9 and 'does not wet' in 0, while guessing that metals alone are wetted gets 50. No nitride, silica or passivated face was among these. The search can miss a form's lowest cluster, and the slab, its mesh or a sheet's cell can be too small. A search of twice the effort from another seed, on 25 random pairs whose surface mostly stays intact, ended over 0.1 eV lower for 8 of 129 structures and as much higher for 1 (by at most 1.2 eV, or 11% of that one's binding against free atoms). It found 6 forms that the first hadn't, and missed 3. With a denser mesh (and a metal one layer thicker) or a wider sheet, the binding per atom of 12 clusters of four against free atoms moved by at most 0.09 eV (2%). Heaped less flat moved by at most 0.11 eV (10% of its mean size), but for one case whose new search missed the lowest heap, by 2.0 eV."], "members": [{"member": "2 atoms", "note": "Its own record lists doubts.", "PBEsol": 2.41, "r²SCAN+rVV10": 2.34, "RPBE": 1.3}, {"member": "3 atoms", "note": "Its own record lists doubts.", "PBEsol": 0.96, "r²SCAN+rVV10": 1.42, "RPBE": 0.72}, {"member": "4 atoms", "note": "Its own record lists doubts.", "PBEsol": 0.81, "r²SCAN+rVV10": 0.78, "RPBE": 0.41}, {"member": "5 atoms", "note": "Its own record lists doubts.", "PBEsol": -0.86, "r²SCAN+rVV10": -1.07, "RPBE": -1.43}, {"member": "6 atoms", "note": "Its own record lists doubts.", "PBEsol": -0.17, "r²SCAN+rVV10": 0.17, "RPBE": -0.41}], "agreement": {"margin": 0.05, "all methods": {"on_each_member's_sign": {"agree": 4, "disagree": 1}, "on_each_pair's_order": {"agree": 10, "disagree": 0}}, "r²SCAN+rVV10 against PBEsol": {"on_each_member's_sign": {"agree": 4, "disagree": 1}, "on_each_pair's_order": {"agree": 10, "disagree": 0}, "mean_difference": 0.098, "mean_absolute_difference_as_percent_of_the_mean_size": 21.3, "mean_absolute_difference_in_changes_between_members_as_percent_of_their_mean_size": 22.8}, "RPBE against PBEsol": {"on_each_member's_sign": {"agree": 5, "disagree": 0}, "on_each_pair's_order": {"agree": 10, "disagree": 0}, "mean_difference": -0.512, "mean_absolute_difference_as_percent_of_the_mean_size": 49.1, "mean_absolute_difference_in_changes_between_members_as_percent_of_their_mean_size": 27.0}}}, {"quantity": "binding of the last atom, against a lone adatom, in eV", "methods_and_checks": ["Slab DFT in our DFT code, on the lowest flat and heaped clusters that a search with learned potentials and DFT found. Each semilocal method relaxed those, and any hybrid's or VASP's values are single points. A positive binding is a gain. One that breaks or much stretches a bond of the slab counts as reacted, and is used only where no other was found, or where most clusters react. A cluster is heaped if an atom sits on top of others, or stands over 1.2 Å above one and clearly further from the slab, so an upright one counts. Any other is called flat, and can be tilted, puckered or even three-dimensional. Either may be a saddle. This method missed our own marks against measurements. In r²SCAN+rVV10, dimers' binding on metals had a median error of 47% (0.09 eV; always guessing the measured median gives 34%), too strong in 6 of 14, with the right sign in 10 of 11 changes over 0.1 eV. Lone atoms' binding, nearly all on metals, had a median error of 26% (0.53 eV; always guessing the measured median gives 15%), too strong in 21 of 26, with the right sign in 48 of 62 changes over 0.1 eV. Whether the flat cluster of six is the lower gave the observed wetting in 50 of 59 pairs, and wrongly said 'wets' in 9 and 'does not wet' in 0, while guessing that metals alone are wetted gets 50. No nitride, silica or passivated face was among these. The search can miss a form's lowest cluster, and the slab, its mesh or a sheet's cell can be too small. A search of twice the effort from another seed, on 25 random pairs whose surface mostly stays intact, ended over 0.1 eV lower for 8 of 129 structures and as much higher for 1 (by at most 1.2 eV, or 11% of that one's binding against free atoms). It found 6 forms that the first hadn't, and missed 3. With a denser mesh (and a metal one layer thicker) or a wider sheet, the binding per atom of 12 clusters of four against free atoms moved by at most 0.09 eV (2%). Heaped less flat moved by at most 0.11 eV (10% of its mean size), but for one case whose new search missed the lowest heap, by 2.0 eV."], "members": [{"member": "2 atoms", "note": "Its own record lists doubts.", "PBEsol": 1.16, "r²SCAN+rVV10": 0.93, "RPBE": 0.91}, {"member": "3 atoms", "note": "Its own record lists doubts.", "PBEsol": 1.27, "r²SCAN+rVV10": 1.61, "RPBE": 1.47}, {"member": "4 atoms", "note": "Its own record lists doubts.", "PBEsol": 2.02, "r²SCAN+rVV10": 1.63, "RPBE": 1.8}, {"member": "5 atoms", "note": "Its own record lists doubts.", "PBEsol": 1.74, "r²SCAN+rVV10": 1.67, "RPBE": 2.03}, {"member": "6 atoms", "note": "Its own record lists doubts.", "PBEsol": 1.01, "r²SCAN+rVV10": 0.89, "RPBE": 0.58}], "agreement": {"margin": 0.05, "all methods": {"on_each_member's_sign": {"agree": 5, "disagree": 0}, "on_each_pair's_order": {"agree": 7, "disagree": 1, "too_close_to_tell": 2}}, "r²SCAN+rVV10 against PBEsol": {"on_each_member's_sign": {"agree": 5, "disagree": 0}, "on_each_pair's_order": {"agree": 7, "disagree": 0, "too_close_to_tell": 3}, "mean_difference": -0.094, "mean_absolute_difference_as_percent_of_the_mean_size": 16.0, "mean_absolute_difference_in_changes_between_members_as_percent_of_their_mean_size": 62.3}, "RPBE against PBEsol": {"on_each_member's_sign": {"agree": 5, "disagree": 0}, "on_each_pair's_order": {"agree": 9, "disagree": 1}, "mean_difference": -0.082, "mean_absolute_difference_as_percent_of_the_mean_size": 19.3, "mean_absolute_difference_in_changes_between_members_as_percent_of_their_mean_size": 72.7}}}, {"quantity": "energy per atom over the bulk metal, in eV", "methods_and_checks": ["Slab DFT in our DFT code, on the lowest flat and heaped clusters that a search with learned potentials and DFT found. Each semilocal method relaxed those, and any hybrid's or VASP's values are single points. A positive binding is a gain. One that breaks or much stretches a bond of the slab counts as reacted, and is used only where no other was found, or where most clusters react. A cluster is heaped if an atom sits on top of others, or stands over 1.2 Å above one and clearly further from the slab, so an upright one counts. Any other is called flat, and can be tilted, puckered or even three-dimensional. Either may be a saddle. This method missed our own marks against measurements. In r²SCAN+rVV10, dimers' binding on metals had a median error of 47% (0.09 eV; always guessing the measured median gives 34%), too strong in 6 of 14, with the right sign in 10 of 11 changes over 0.1 eV. Lone atoms' binding, nearly all on metals, had a median error of 26% (0.53 eV; always guessing the measured median gives 15%), too strong in 21 of 26, with the right sign in 48 of 62 changes over 0.1 eV. Whether the flat cluster of six is the lower gave the observed wetting in 50 of 59 pairs, and wrongly said 'wets' in 9 and 'does not wet' in 0, while guessing that metals alone are wetted gets 50. No nitride, silica or passivated face was among these. The search can miss a form's lowest cluster, and the slab, its mesh or a sheet's cell can be too small. A search of twice the effort from another seed, on 25 random pairs whose surface mostly stays intact, ended over 0.1 eV lower for 8 of 129 structures and as much higher for 1 (by at most 1.2 eV, or 11% of that one's binding against free atoms). It found 6 forms that the first hadn't, and missed 3. With a denser mesh (and a metal one layer thicker) or a wider sheet, the binding per atom of 12 clusters of four against free atoms moved by at most 0.09 eV (2%). Heaped less flat moved by at most 0.11 eV (10% of its mean size), but for one case whose new search missed the lowest heap, by 2.0 eV."], "members": [{"member": "2 atoms", "note": "Its own record lists doubts.", "PBEsol": 2.11, "r²SCAN+rVV10": 2.08, "RPBE": 2.01}, {"member": "3 atoms", "note": "Its own record lists doubts.", "PBEsol": 1.89, "r²SCAN+rVV10": 1.69, "RPBE": 1.67}, {"member": "4 atoms", "note": "Its own record lists doubts.", "PBEsol": 1.58, "r²SCAN+rVV10": 1.5, "RPBE": 1.42}, {"member": "5 atoms", "note": "Its own record lists doubts.", "PBEsol": 1.46, "r²SCAN+rVV10": 1.37, "RPBE": 1.22}, {"member": "6 atoms", "note": "Its own record lists doubts.", "PBEsol": 1.49, "r²SCAN+rVV10": 1.42, "RPBE": 1.33}], "agreement": {"margin": 0.04, "all methods": {"on_each_member's_sign": {"agree": 5, "disagree": 0}, "on_each_pair's_order": {"agree": 9, "disagree": 0, "too_close_to_tell": 1}}, "r²SCAN+rVV10 against PBEsol": {"on_each_member's_sign": {"agree": 5, "disagree": 0}, "on_each_pair's_order": {"agree": 9, "disagree": 0, "too_close_to_tell": 1}, "mean_difference": -0.094, "mean_absolute_difference_as_percent_of_the_mean_size": 5.5, "mean_absolute_difference_in_changes_between_members_as_percent_of_their_mean_size": 21.2}, "RPBE against PBEsol": {"on_each_member's_sign": {"agree": 5, "disagree": 0}, "on_each_pair's_order": {"agree": 9, "disagree": 0, "too_close_to_tell": 1}, "mean_difference": -0.176, "mean_absolute_difference_as_percent_of_the_mean_size": 10.3, "mean_absolute_difference_in_changes_between_members_as_percent_of_their_mean_size": 20.0}}}]}